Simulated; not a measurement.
{"formula": "Ti2Ta3Ru", "space_group": "P6_3/mmc", "property": "Bader charges", "method": {"name": "r²SCAN, with Bader's analysis of the density", "program": "our DFT code", "known_error": "In our tests on over 100 crystals, our DFT code's and VASP's mean charges of an element differed by 0.01 e in the median, and by about 0.3 e at most, in perchlorates, where our DFT code's match a calculation with all the electrons."}, "notes": ["A Bader charge is not an oxidation state: in a salt it's usually smaller, and in an alloy it also counts how the atoms share the space.", "Our own script averages the atoms' charges, and gives any maximum of the density on a bond between two like atoms of a non-metal or metalloid to those atoms.", "Electrons between the atoms, as in an electride, count as an atom's unless the density has a maximum there.", "The values leave out spin–orbit coupling."], "structure": {"cell": {"a": 5.503, "c": 8.154}, "sites": [["Ti", "4f", "1/3", "2/3", 0.0629], ["Ta", "6h", 0.8306, 0.6612, 0.25], ["Ru", "2a", 0, 0, 0]], "relaxed_in": "r²SCAN", "starting_structure": "a guess, made by putting other elements into a known structure and scaling its cell"}, "values": {"mean_charges_e": {"Ti": 1.23, "Ta": -0.17, "Ru": -1.96}, "mean_basin_volumes_Å3": {"Ti": 12.2, "Ta": 19.8, "Ru": 23.1}}, "ground_state": {"method": "r²SCAN", "program": "our DFT code", "energy_above_hull_meV_per_atom": 186, "magnetic_order": "none"}, "run_times": {"this_property": ["Our DFT code, r²SCAN single point with Bader charges (12 atoms, 486 k-points): 37 s on 4 vCPUs (AMD EPYC)."]}}